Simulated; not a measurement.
{"formula": "Cs2US2F2", "space_group": "C2/m", "property": "Bader charges", "method": {"name": "r²SCAN+rVV10, with Bader's analysis of the density", "program": "our DFT code", "known_error": "In our tests on over 100 crystals, our DFT code's and VASP's mean charges of an element differed by 0.01 e in the median, and by about 0.3 e at most, in perchlorates, where our DFT code's match a calculation with all the electrons."}, "notes": ["A Bader charge is not an oxidation state: in a salt it's usually smaller, and in an alloy it also counts how the atoms share the space.", "Our own script averages the atoms' charges, and gives any maximum of the density on a bond between two like atoms of a non-metal or metalloid to those atoms.", "The values leave out spin–orbit coupling.", "The remaining notes are on the crystal's structure and ground state.", "A partly filled 5f shell has several states in r²SCAN, and a calculation can end in one that is up to 0.1 eV per atom above the lowest, with another gap and another ranking of the magnetic orders.", "The ground state's moments on uranium are the spins alone, without the orbital moments that spin–orbit coupling brings. The real moments on uranium, and their order, may be quite different, or they may vanish.", "r²SCAN puts the filled 5f levels of uranium too high and the empty ones too low, so the real gap may be much wider than r²SCAN's.", "With spin–orbit coupling a gap in r²SCAN+rVV10 is usually too narrow, so it needn't be nearer the real one than the gap without.", "r²SCAN+rVV10 can choose the wrong magnetic order, or give one to a crystal that really has none."], "caution": "The crystal's structure or ground state is in some doubt; see the notes after the results.", "structure": {"cell": {"a": 13.763, "b": 4.08, "c": 7.931, "beta": 119.02}, "sites": [["Cs", "4i", 0.1699, 0, 0.6832], ["U", "2a", 0, 0, 0], ["S", "4i", 0.4559, 0, 0.7432], ["F", "4i", 0.1723, 0, 0.0649]], "relaxed_in": "r²SCAN+rVV10", "starting_structure": "a guess, made by putting other elements into another crystal's structure, and relaxing or resizing it with learned potentials"}, "values": {"mean_charges_e": {"Cs": 0.85, "U": 2.35, "S": -1.25, "F": -0.78}, "mean_basin_volumes_Å3": {"Cs": 36.2, "U": 19.0, "S": 35.5, "F": 16.1}}, "ground_state": {"method": "r²SCAN+rVV10", "program": "our DFT code", "energy_above_hull_meV_per_atom": 0, "magnetic_order": "antiferromagnetic", "kind_of_order_is_decided_in_this_method": false}, "notes_on_the_results": {"notes": ["The remaining notes are on the crystal's structure and ground state.", "In its magnetic order, a distortion strains the crystal by up to 0.3%, which is averaged out in the structure that is given."]}, "run_times": {"this_property": ["Our DFT code, r²SCAN+rVV10 single point with Bader charges (28 atoms, 72 k-points, spin-polarised): 24 min on 16 vCPUs (Intel Xeon)."]}}